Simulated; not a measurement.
{"series": "A free film of a compound in the phase polar orthorhombic (Pca2₁) with (101) faces, 8 layers of cations thick, at its crystal's own lattice, with 4 × (H2O taken up) on each face of the cell, with 1 × (H⁺ taken off on the polarisation's positive face and H⁺ added on its negative one) in the cell", "what_changes": "the compound", "about": "These values are gathered from the members' own records, and the series may have further members that aren't given here. A pair of members is compared in the methods that have both. The methods disagree on it if two put it in opposite orders, each by more than any stated margin, and it's otherwise too close to tell if one is within that margin. Signs are counted likewise. A percentage is null where the mean size is within the margin. Agreement between methods doesn't show that they're right.", "quantities": [{"quantity": "the mean surface energy of its two faces, against free H2O at 0 K, in J/m²", "methods_and_checks": ["Single points, in VASP unless another code is named, on r²SCAN+rVV10 structures that the learned potential PET-MAD searched, at 0 K with static nuclei. One-shot HSE06 is HSE06's energy and levels on r²SCAN+rVV10's orbitals, without self-consistency. It hasn't been checked against measurements. A search with twice the effort, from another seed, found a lower form, by over 0.02 J/m², in 3 of 34 films with an ending or moved ions that keep their phase. The largest gain was 0.09 J/m², or 8% of their mean surface energy. The records give the forms so found, but a film with no such start may have missed as much."], "members": [{"member": "HfO2", "note": "The bare film that its change counts from is only metastable, 0.27 J/m² over one that has left the phase, in r²SCAN+rVV10. Some of its molecules are on no cation, and its levels depend on how those are turned, so they aren't compared.", "r²SCAN+rVV10": -0.5, "r²SCAN": -0.497, "PBEsol": -0.568, "LDA": -0.995, "one-shot HSE06": -0.321}, {"member": "ZrO2", "note": "The bare film that its change counts from is only metastable, 0.24 J/m² over one that has left the phase, in r²SCAN+rVV10. Some of its molecules are on no cation, and its levels depend on how those are turned, so they aren't compared.", "r²SCAN+rVV10": -0.521, "r²SCAN": -0.503, "PBEsol": -0.594, "LDA": -1.045, "one-shot HSE06": -0.301}, {"member": "Hf0.5Zr0.5O2", "note": "The first empty level of the film lies so near the vacuum's that it may be a state of the vacuum. The bare film that its change counts from is only metastable, 0.21 J/m² over one that has left the phase, in r²SCAN+rVV10. Some of its molecules are on no cation, and its levels depend on how those are turned, so they aren't compared.", "r²SCAN+rVV10": -0.503, "r²SCAN": -0.487, "PBEsol": -0.59, "LDA": -1.052, "one-shot HSE06": -0.282}], "agreement": {"margin": 0.02, "all methods": {"on_each_member's_sign": {"agree": 3, "disagree": 0}, "on_each_pair's_order": {"agree": 0, "disagree": 1, "too_close_to_tell": 2}}, "r²SCAN against r²SCAN+rVV10": {"on_each_member's_sign": {"agree": 3, "disagree": 0}, "on_each_pair's_order": {"agree": 0, "disagree": 0, "too_close_to_tell": 3}, "mean_difference": 0.0123, "mean_absolute_difference_as_percent_of_the_mean_size": 2.4, "mean_absolute_difference_in_changes_between_members_as_percent_of_their_mean_size": null}, "PBEsol against r²SCAN+rVV10": {"on_each_member's_sign": {"agree": 3, "disagree": 0}, "on_each_pair's_order": {"agree": 1, "disagree": 0, "too_close_to_tell": 2}, "mean_difference": -0.076, "mean_absolute_difference_as_percent_of_the_mean_size": 15.0, "mean_absolute_difference_in_changes_between_members_as_percent_of_their_mean_size": null}, "LDA against r²SCAN+rVV10": {"on_each_member's_sign": {"agree": 3, "disagree": 0}, "on_each_pair's_order": {"agree": 1, "disagree": 0, "too_close_to_tell": 2}, "mean_difference": -0.523, "mean_absolute_difference_as_percent_of_the_mean_size": 102.9, "mean_absolute_difference_in_changes_between_members_as_percent_of_their_mean_size": null}, "one-shot HSE06 against r²SCAN+rVV10": {"on_each_member's_sign": {"agree": 3, "disagree": 0}, "on_each_pair's_order": {"agree": 0, "disagree": 0, "too_close_to_tell": 3}, "mean_difference": 0.207, "mean_absolute_difference_as_percent_of_the_mean_size": 40.7, "mean_absolute_difference_in_changes_between_members_as_percent_of_their_mean_size": null}}}, {"quantity": "the film's energy over the compound's usual crystal, against free H2O at 0 K, in meV per cation", "methods_and_checks": ["Single points, in VASP unless another code is named, on r²SCAN+rVV10 structures that the learned potential PET-MAD searched, at 0 K with static nuclei. One-shot HSE06 is HSE06's energy and levels on r²SCAN+rVV10's orbitals, without self-consistency. It hasn't been checked against measurements. A search with twice the effort, from another seed, found a lower form, by over 0.02 J/m², in 3 of 34 films with an ending or moved ions that keep their phase. The largest gain was 0.09 J/m², or 8% of their mean surface energy. The records give the forms so found, but a film with no such start may have missed as much."], "members": [{"member": "HfO2", "note": "The bare film that its change counts from is only metastable, 0.27 J/m² over one that has left the phase, in r²SCAN+rVV10. Some of its molecules are on no cation, and its levels depend on how those are turned, so they aren't compared.", "r²SCAN+rVV10": -97.1, "r²SCAN": -79.5, "PBEsol": -101.3, "LDA": -234.1, "one-shot HSE06": -19.3}, {"member": "ZrO2", "note": "The bare film that its change counts from is only metastable, 0.24 J/m² over one that has left the phase, in r²SCAN+rVV10. Some of its molecules are on no cation, and its levels depend on how those are turned, so they aren't compared.", "r²SCAN+rVV10": -115.9, "r²SCAN": -95.5, "PBEsol": -119.5, "LDA": -262.2, "one-shot HSE06": -24.7}, {"member": "Hf0.5Zr0.5O2", "note": "The first empty level of the film lies so near the vacuum's that it may be a state of the vacuum. The bare film that its change counts from is only metastable, 0.21 J/m² over one that has left the phase, in r²SCAN+rVV10. Some of its molecules are on no cation, and its levels depend on how those are turned, so they aren't compared.", "r²SCAN+rVV10": -105.7, "r²SCAN": -85.1, "PBEsol": -114.2, "LDA": -258.8, "one-shot HSE06": -14.9}], "agreement": {"margin": 3.0, "all methods": {"on_each_member's_sign": {"agree": 3, "disagree": 0}, "on_each_pair's_order": {"agree": 2, "disagree": 1}}, "r²SCAN against r²SCAN+rVV10": {"on_each_member's_sign": {"agree": 3, "disagree": 0}, "on_each_pair's_order": {"agree": 3, "disagree": 0}, "mean_difference": 19.5, "mean_absolute_difference_as_percent_of_the_mean_size": 18.4, "mean_absolute_difference_in_changes_between_members_as_percent_of_their_mean_size": 16.0}, "PBEsol against r²SCAN+rVV10": {"on_each_member's_sign": {"agree": 3, "disagree": 0}, "on_each_pair's_order": {"agree": 3, "disagree": 0}, "mean_difference": -5.43, "mean_absolute_difference_as_percent_of_the_mean_size": 5.1, "mean_absolute_difference_in_changes_between_members_as_percent_of_their_mean_size": 26.1}, "LDA against r²SCAN+rVV10": {"on_each_member's_sign": {"agree": 3, "disagree": 0}, "on_each_pair's_order": {"agree": 3, "disagree": 0}, "mean_difference": -145.0, "mean_absolute_difference_as_percent_of_the_mean_size": 136.9, "mean_absolute_difference_in_changes_between_members_as_percent_of_their_mean_size": 85.6}, "one-shot HSE06 against r²SCAN+rVV10": {"on_each_member's_sign": {"agree": 3, "disagree": 0}, "on_each_pair's_order": {"agree": 2, "disagree": 1}, "mean_difference": 86.6, "mean_absolute_difference_as_percent_of_the_mean_size": 81.5, "mean_absolute_difference_in_changes_between_members_as_percent_of_their_mean_size": 71.3}}}, {"quantity": "the energy of the change from the bare film, against free H2O at 0 K, in eV for the whole cell", "methods_and_checks": ["Single points, in VASP unless another code is named, on r²SCAN+rVV10 structures that the learned potential PET-MAD searched, at 0 K with static nuclei. One-shot HSE06 is HSE06's energy and levels on r²SCAN+rVV10's orbitals, without self-consistency. It hasn't been checked against measurements. A search with twice the effort, from another seed, found a lower form, by over 0.02 J/m², in 3 of 34 films with an ending or moved ions that keep their phase. The largest gain was 0.09 J/m², or 8% of their mean surface energy. The records give the forms so found, but a film with no such start may have missed as much."], "members": [{"member": "HfO2", "note": "The bare film that its change counts from is only metastable, 0.27 J/m² over one that has left the phase, in r²SCAN+rVV10. Some of its molecules are on no cation, and its levels depend on how those are turned, so they aren't compared.", "r²SCAN+rVV10": -13.037, "r²SCAN": -11.792, "PBEsol": -11.53, "LDA": -14.546, "one-shot HSE06": -10.233}, {"member": "ZrO2", "note": "The bare film that its change counts from is only metastable, 0.24 J/m² over one that has left the phase, in r²SCAN+rVV10. Some of its molecules are on no cation, and its levels depend on how those are turned, so they aren't compared.", "r²SCAN+rVV10": -12.33, "r²SCAN": -11.127, "PBEsol": -11.005, "LDA": -14.199, "one-shot HSE06": -9.633}, {"member": "Hf0.5Zr0.5O2", "note": "The first empty level of the film lies so near the vacuum's that it may be a state of the vacuum. The bare film that its change counts from is only metastable, 0.21 J/m² over one that has left the phase, in r²SCAN+rVV10. Some of its molecules are on no cation, and its levels depend on how those are turned, so they aren't compared.", "r²SCAN+rVV10": -12.449, "r²SCAN": -11.199, "PBEsol": -11.127, "LDA": -14.279, "one-shot HSE06": -9.581}], "agreement": {"margin": 0.03, "all methods": {"on_each_member's_sign": {"agree": 3, "disagree": 0}, "on_each_pair's_order": {"agree": 2, "disagree": 1}}, "r²SCAN against r²SCAN+rVV10": {"on_each_member's_sign": {"agree": 3, "disagree": 0}, "on_each_pair's_order": {"agree": 3, "disagree": 0}, "mean_difference": 1.23, "mean_absolute_difference_as_percent_of_the_mean_size": 9.8, "mean_absolute_difference_in_changes_between_members_as_percent_of_their_mean_size": 6.6}, "PBEsol against r²SCAN+rVV10": {"on_each_member's_sign": {"agree": 3, "disagree": 0}, "on_each_pair's_order": {"agree": 3, "disagree": 0}, "mean_difference": 1.38, "mean_absolute_difference_as_percent_of_the_mean_size": 11.0, "mean_absolute_difference_in_changes_between_members_as_percent_of_their_mean_size": 26.2}, "LDA against r²SCAN+rVV10": {"on_each_member's_sign": {"agree": 3, "disagree": 0}, "on_each_pair's_order": {"agree": 3, "disagree": 0}, "mean_difference": -1.74, "mean_absolute_difference_as_percent_of_the_mean_size": 13.8, "mean_absolute_difference_in_changes_between_members_as_percent_of_their_mean_size": 50.9}, "one-shot HSE06 against r²SCAN+rVV10": {"on_each_member's_sign": {"agree": 3, "disagree": 0}, "on_each_pair's_order": {"agree": 2, "disagree": 1}, "mean_difference": 2.79, "mean_absolute_difference_as_percent_of_the_mean_size": 22.1, "mean_absolute_difference_in_changes_between_members_as_percent_of_their_mean_size": 24.2}}}, {"quantity": "the mean surface stress, in N/m", "methods_and_checks": ["Single points, in VASP unless another code is named, on r²SCAN+rVV10 structures that the learned potential PET-MAD searched, at 0 K with static nuclei. One-shot HSE06 is HSE06's energy and levels on r²SCAN+rVV10's orbitals, without self-consistency. It hasn't been checked against measurements. A search with twice the effort, from another seed, found a lower form, by over 0.02 J/m², in 3 of 34 films with an ending or moved ions that keep their phase. The largest gain was 0.09 J/m², or 8% of their mean surface energy. The records give the forms so found, but a film with no such start may have missed as much."], "members": [{"member": "HfO2", "note": "The bare film that its change counts from is only metastable, 0.27 J/m² over one that has left the phase, in r²SCAN+rVV10. Some of its molecules are on no cation, and its levels depend on how those are turned, so they aren't compared.", "r²SCAN+rVV10": 0.17}, {"member": "ZrO2", "note": "The bare film that its change counts from is only metastable, 0.24 J/m² over one that has left the phase, in r²SCAN+rVV10. Some of its molecules are on no cation, and its levels depend on how those are turned, so they aren't compared.", "r²SCAN+rVV10": 0.4}, {"member": "Hf0.5Zr0.5O2", "note": "The first empty level of the film lies so near the vacuum's that it may be a state of the vacuum. The bare film that its change counts from is only metastable, 0.21 J/m² over one that has left the phase, in r²SCAN+rVV10. Some of its molecules are on no cation, and its levels depend on how those are turned, so they aren't compared.", "r²SCAN+rVV10": 0.41}]}, {"quantity": "the polar shift in the film's middle, as a percentage of the crystal's", "methods_and_checks": ["Single points, in VASP unless another code is named, on r²SCAN+rVV10 structures that the learned potential PET-MAD searched, at 0 K with static nuclei. One-shot HSE06 is HSE06's energy and levels on r²SCAN+rVV10's orbitals, without self-consistency. It hasn't been checked against measurements. A search with twice the effort, from another seed, found a lower form, by over 0.02 J/m², in 3 of 34 films with an ending or moved ions that keep their phase. The largest gain was 0.09 J/m², or 8% of their mean surface energy. The records give the forms so found, but a film with no such start may have missed as much. With hydrogen on the faces, the levels depend on which of several nearly tied arrangements is lowest. In 33 of our first 94 watered films with several forms, those within 0.1 eV of each other differed by over 0.5 eV in the vacuum's step, and by up to 1.9 eV, or 30% of an ionisation energy."], "members": [{"member": "HfO2", "note": "The bare film that its change counts from is only metastable, 0.27 J/m² over one that has left the phase, in r²SCAN+rVV10. Some of its molecules are on no cation, and its levels depend on how those are turned, so they aren't compared.", "r²SCAN+rVV10": 105.0}, {"member": "ZrO2", "note": "The bare film that its change counts from is only metastable, 0.24 J/m² over one that has left the phase, in r²SCAN+rVV10. Some of its molecules are on no cation, and its levels depend on how those are turned, so they aren't compared.", "r²SCAN+rVV10": 106.0}, {"member": "Hf0.5Zr0.5O2", "note": "The first empty level of the film lies so near the vacuum's that it may be a state of the vacuum. The bare film that its change counts from is only metastable, 0.21 J/m² over one that has left the phase, in r²SCAN+rVV10. Some of its molecules are on no cation, and its levels depend on how those are turned, so they aren't compared.", "r²SCAN+rVV10": 108.0}]}]}